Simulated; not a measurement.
{"formula": "ScAuIn", "space_group": "P-62c", "property": "Bader charges", "method": {"name": "r²SCAN, with Bader's analysis of the density", "program": "our DFT code", "known_error": "In our tests on over 100 crystals, our DFT code's and VASP's mean charges of an element differed by 0.01 e in the median, and by about 0.3 e at most, in perchlorates, where our DFT code's match a calculation with all the electrons."}, "notes": ["Sites are numbered by element in the order of the structure's list, and are given only where an element's atoms differ by 0.05 e or more.", "A Bader charge is not an oxidation state: in a salt it's usually smaller, and in an alloy it also counts how the atoms share the space.", "Our own script averages the atoms' charges, and gives any maximum of the density on a bond between two like atoms of a non-metal or metalloid to those atoms.", "Electrons between the atoms, as in an electride, count as an atom's unless the density has a maximum there.", "The values leave out spin–orbit coupling."], "caution": "The crystal's structure or ground state is in some doubt; see the notes after the results.", "values": {"mean_charges_e": {"Sc": 1.61, "Au": -1.65, "In": 0.04}, "charges_of_unlike_sites_e": {"Au1": -1.45, "Au2": -1.74}, "mean_basin_volumes_Å3": {"Sc": 11.9, "Au": 27.5, "In": 21.7}}, "structure": {"cell": {"a": 7.636, "c": 7.262}, "sites": [["Sc", "6h", 0.0166, 0.4038, 0.25], ["Au", "2b", 0, 0, 0.25], ["Au", "4f", "1/3", "2/3", 0.5338], ["In", "6g", 0.7247, 0, 0]], "relaxed_in": "r²SCAN", "starting_structure": "a guess, made by putting other elements into another crystal's structure, and relaxing or resizing it with learned potentials"}, "ground_state": {"method": "r²SCAN", "program": "our DFT code", "energy_above_hull_meV_per_atom": 0, "magnetic_order": "none"}, "notes_on_the_results": {"notes": ["The remaining notes are on the crystal's structure and ground state.", "Learned potentials relaxed some other structures of this formula and put them higher, and DFT didn't calculate them, so one may still be lower."]}, "run_times": {"this_property": ["Our DFT code, r²SCAN single point with Bader charges (18 atoms, 7×7×7 k-mesh): 28 s on 16 vCPUs (AMD EPYC)."]}}